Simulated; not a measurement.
{"series": "Ordered monolayers: R–PO(OH)₂ → RPO₃H* + H*; bare monoclinic ZrO₂(-111); 4.51 molecules per nm²", "what_changes": "the tail", "about": "These values are gathered from the members' own records, and the series may have further members that aren't given here. A pair of members is compared in the methods that have both. The methods disagree on it if two put it in opposite orders, each by more than any stated margin, and it's otherwise too close to tell if one is within that margin. Signs are counted likewise. A percentage is null where the mean size is within the margin. Agreement between methods doesn't show that they're right.", "quantities": [{"quantity": "the energy of the equation, per molecule, in eV", "methods_and_checks": ["Plane-wave PAW DFT in VASP 6.6.1, at 0 K with no vibrations. rev-vdW-DF2 relaxed the structures, and r²SCAN+rVV10, optB88-vdW and BEEF-vdW are single points on those. These calculations missed our marks against measured monolayers, as their changes of work function are off by 69 to 87%, mostly too negative, and their energies are unchecked. A second, harder search of 55 random layers found a packing over 0.1 eV lower for 3 of them, by up to 0.3 eV (16%). It moved their changes of work function, which depend strongly on the packing, by about 0.14 eV (12%) on average, and by up to 1.6 eV."], "members": [{"member": "R = ethyl", "note": "A proton has passed between the cell's heads, which hold 0 and 2 acidic H, so the equation gives only their average form.", "rev-vdW-DF2": -2.74, "r²SCAN+rVV10": -3.01, "optB88-vdW": -2.94, "BEEF-vdW": -2.13}, {"member": "R = butyl", "note": "A proton has passed between the cell's heads, which hold 0 and 2 acidic H, so the equation gives only their average form.", "rev-vdW-DF2": -2.85, "r²SCAN+rVV10": -3.12, "optB88-vdW": -3.1, "BEEF-vdW": -2.19}, {"member": "R = phenyl", "rev-vdW-DF2": -2.78, "r²SCAN+rVV10": -3.09, "optB88-vdW": -3.08, "BEEF-vdW": -2.08}, {"member": "R = benzyl", "note": "A proton has passed between the cell's heads, which hold 0 and 2 acidic H, so the equation gives only their average form.", "rev-vdW-DF2": -2.8, "r²SCAN+rVV10": -3.08, "optB88-vdW": -3.1, "BEEF-vdW": -2.08}, {"member": "R = octyl", "note": "A proton has passed between the cell's heads, which hold 0 and 2 acidic H, so the equation gives only their average form.", "rev-vdW-DF2": -3.08, "r²SCAN+rVV10": -3.36, "optB88-vdW": -3.44, "BEEF-vdW": -2.35}, {"member": "R = 11-aminoundecyl", "note": "A proton has passed between the cell's heads, which hold 0 and 2 acidic H, so the equation gives only their average form.", "rev-vdW-DF2": -3.44, "r²SCAN+rVV10": -3.72, "optB88-vdW": -3.96, "BEEF-vdW": -2.55}, {"member": "R = 11-hydroxyundecyl", "note": "A proton has passed between the cell's heads, which hold 0 and 2 acidic H, so the equation gives only their average form.", "rev-vdW-DF2": -3.46, "r²SCAN+rVV10": -3.75, "optB88-vdW": -3.98, "BEEF-vdW": -2.56}, {"member": "R = undec-10-enyl", "note": "A proton has passed between the cell's heads, which hold 0 and 2 acidic H, so the equation gives only their average form.", "rev-vdW-DF2": -3.18, "r²SCAN+rVV10": -3.48, "optB88-vdW": -3.61, "BEEF-vdW": -2.4}, {"member": "R = undecyl", "note": "A proton has passed between the cell's heads, which hold 0 and 2 acidic H, so the equation gives only their average form.", "rev-vdW-DF2": -3.31, "r²SCAN+rVV10": -3.62, "optB88-vdW": -3.82, "BEEF-vdW": -2.43}, {"member": "R = 12,12,12-trifluorododecyl", "note": "A proton has passed between the cell's heads, which hold 0 and 2 acidic H, so the equation gives only their average form.", "rev-vdW-DF2": -3.32, "r²SCAN+rVV10": -3.65, "optB88-vdW": -3.88, "BEEF-vdW": -2.43}, {"member": "R = biphenyl-4-yl", "note": "A proton has passed between the cell's heads, which hold 0 and 2 acidic H, so the equation gives only their average form.", "rev-vdW-DF2": -3.05, "r²SCAN+rVV10": -3.36, "optB88-vdW": -3.46, "BEEF-vdW": -2.11}, {"member": "R = dodecyl", "note": "A proton has passed between the cell's heads, which hold 0 and 2 acidic H, so the equation gives only their average form.", "rev-vdW-DF2": -3.39, "r²SCAN+rVV10": -3.68, "optB88-vdW": -3.93, "BEEF-vdW": -2.51}, {"member": "R = octadecyl", "note": "A proton has passed between the cell's heads, which hold 0 and 2 acidic H, so the equation gives only their average form.", "rev-vdW-DF2": -3.92, "r²SCAN+rVV10": -4.22, "optB88-vdW": -4.68, "BEEF-vdW": -2.81}], "agreement": {"margin": 0.1, "all methods": {"on_each_member's_sign": {"agree": 13, "disagree": 0}, "on_each_pair's_order": {"agree": 53, "disagree": 0, "too_close_to_tell": 25}}, "r²SCAN+rVV10 against rev-vdW-DF2": {"on_each_member's_sign": {"agree": 13, "disagree": 0}, "on_each_pair's_order": {"agree": 62, "disagree": 0, "too_close_to_tell": 16}, "mean_difference": -0.294, "mean_absolute_difference_as_percent_of_the_mean_size": 9.2, "mean_absolute_difference_in_changes_between_members_as_percent_of_their_mean_size": 5.3}, "optB88-vdW against rev-vdW-DF2": {"on_each_member's_sign": {"agree": 13, "disagree": 0}, "on_each_pair's_order": {"agree": 63, "disagree": 0, "too_close_to_tell": 15}, "mean_difference": -0.435, "mean_absolute_difference_as_percent_of_the_mean_size": 13.7, "mean_absolute_difference_in_changes_between_members_as_percent_of_their_mean_size": 45.0}, "BEEF-vdW against rev-vdW-DF2": {"on_each_member's_sign": {"agree": 13, "disagree": 0}, "on_each_pair's_order": {"agree": 56, "disagree": 0, "too_close_to_tell": 22}, "mean_difference": 0.822, "mean_absolute_difference_as_percent_of_the_mean_size": 25.9, "mean_absolute_difference_in_changes_between_members_as_percent_of_their_mean_size": 39.7}}}, {"quantity": "the change of work function, in eV", "methods_and_checks": ["Plane-wave PAW DFT in VASP 6.6.1, at 0 K with no vibrations. rev-vdW-DF2 relaxed the structures, and r²SCAN+rVV10, optB88-vdW and BEEF-vdW are single points on those. These calculations missed our marks against measured monolayers, as their changes of work function are off by 69 to 87%, mostly too negative, and their energies are unchecked. A second, harder search of 55 random layers found a packing over 0.1 eV lower for 3 of them, by up to 0.3 eV (16%). It moved their changes of work function, which depend strongly on the packing, by about 0.14 eV (12%) on average, and by up to 1.6 eV."], "members": [{"member": "R = ethyl", "note": "A proton has passed between the cell's heads, which hold 0 and 2 acidic H, so the equation gives only their average form.", "rev-vdW-DF2": -1.14, "r²SCAN+rVV10": -1.08, "optB88-vdW": -1.13, "BEEF-vdW": -1.03}, {"member": "R = butyl", "note": "A proton has passed between the cell's heads, which hold 0 and 2 acidic H, so the equation gives only their average form.", "rev-vdW-DF2": -1.2, "r²SCAN+rVV10": -1.14, "optB88-vdW": -1.19, "BEEF-vdW": -1.08}, {"member": "R = phenyl", "rev-vdW-DF2": -1.27, "r²SCAN+rVV10": -1.21, "optB88-vdW": -1.27, "BEEF-vdW": -1.16}, {"member": "R = benzyl", "note": "A proton has passed between the cell's heads, which hold 0 and 2 acidic H, so the equation gives only their average form.", "rev-vdW-DF2": -0.84, "r²SCAN+rVV10": -0.76, "optB88-vdW": -0.83, "BEEF-vdW": -0.73}, {"member": "R = octyl", "note": "A proton has passed between the cell's heads, which hold 0 and 2 acidic H, so the equation gives only their average form.", "rev-vdW-DF2": -1.18, "r²SCAN+rVV10": -1.12, "optB88-vdW": -1.17, "BEEF-vdW": -1.06}, {"member": "R = 11-aminoundecyl", "note": "A proton has passed between the cell's heads, which hold 0 and 2 acidic H, so the equation gives only their average form.", "rev-vdW-DF2": -1.21, "r²SCAN+rVV10": -1.16, "optB88-vdW": -1.2, "BEEF-vdW": -1.09}, {"member": "R = 11-hydroxyundecyl", "note": "A proton has passed between the cell's heads, which hold 0 and 2 acidic H, so the equation gives only their average form.", "rev-vdW-DF2": -0.82, "r²SCAN+rVV10": -0.77, "optB88-vdW": -0.8, "BEEF-vdW": -0.7}, {"member": "R = undec-10-enyl", "note": "A proton has passed between the cell's heads, which hold 0 and 2 acidic H, so the equation gives only their average form.", "rev-vdW-DF2": -0.79, "r²SCAN+rVV10": -0.71, "optB88-vdW": -0.79, "BEEF-vdW": -0.69}, {"member": "R = undecyl", "note": "A proton has passed between the cell's heads, which hold 0 and 2 acidic H, so the equation gives only their average form.", "rev-vdW-DF2": -0.83, "r²SCAN+rVV10": -0.76, "optB88-vdW": -0.82, "BEEF-vdW": -0.72}, {"member": "R = 12,12,12-trifluorododecyl", "note": "A proton has passed between the cell's heads, which hold 0 and 2 acidic H, so the equation gives only their average form.", "rev-vdW-DF2": 0.78, "r²SCAN+rVV10": 0.87, "optB88-vdW": 0.8, "BEEF-vdW": 0.92}, {"member": "R = biphenyl-4-yl", "note": "A proton has passed between the cell's heads, which hold 0 and 2 acidic H, so the equation gives only their average form.", "rev-vdW-DF2": -1.36, "r²SCAN+rVV10": -1.31, "optB88-vdW": -1.35, "BEEF-vdW": -1.25}, {"member": "R = dodecyl", "note": "A proton has passed between the cell's heads, which hold 0 and 2 acidic H, so the equation gives only their average form.", "rev-vdW-DF2": -1.06, "r²SCAN+rVV10": -1.0, "optB88-vdW": -1.05, "BEEF-vdW": -0.95}, {"member": "R = octadecyl", "note": "A proton has passed between the cell's heads, which hold 0 and 2 acidic H, so the equation gives only their average form.", "rev-vdW-DF2": -1.05, "r²SCAN+rVV10": -0.99, "optB88-vdW": -1.04, "BEEF-vdW": -0.94}], "agreement": {"margin": 0.3, "all methods": {"on_each_member's_sign": {"agree": 13, "disagree": 0}, "on_each_pair's_order": {"agree": 36, "disagree": 0, "too_close_to_tell": 42}}, "r²SCAN+rVV10 against rev-vdW-DF2": {"on_each_member's_sign": {"agree": 13, "disagree": 0}, "on_each_pair's_order": {"agree": 36, "disagree": 0, "too_close_to_tell": 42}, "mean_difference": 0.0638, "mean_absolute_difference_as_percent_of_the_mean_size": 6.1, "mean_absolute_difference_in_changes_between_members_as_percent_of_their_mean_size": 2.9}, "optB88-vdW against rev-vdW-DF2": {"on_each_member's_sign": {"agree": 13, "disagree": 0}, "on_each_pair's_order": {"agree": 36, "disagree": 0, "too_close_to_tell": 42}, "mean_difference": 0.01, "mean_absolute_difference_as_percent_of_the_mean_size": 1.0, "mean_absolute_difference_in_changes_between_members_as_percent_of_their_mean_size": 1.2}, "BEEF-vdW against rev-vdW-DF2": {"on_each_member's_sign": {"agree": 13, "disagree": 0}, "on_each_pair's_order": {"agree": 36, "disagree": 0, "too_close_to_tell": 42}, "mean_difference": 0.115, "mean_absolute_difference_as_percent_of_the_mean_size": 11.0, "mean_absolute_difference_in_changes_between_members_as_percent_of_their_mean_size": 2.0}}}]}